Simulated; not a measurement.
{"material": "Fm-3m TaN(100) on R-3m Ba₃V₂O₈(01-12)", "family": "metals on semiconductors and insulators", "design": {"substrate": "Ba3V2O8", "film": "TaN Fm-3m", "fit": 1}, "method": "One abrupt interface between two stoichiometric slabs in vacuum, at 0 K, with the film strained to the substrate. Indices are on the axes of each space group's standard setting. Each crystal was relaxed beforehand in r²SCAN+rVV10 in VASP. The learned potential PET-MAD ranked its faces and endings, and with D3 chose the arrangement, and but for magnetic metals and some other magnets set the film's thinning and inner displacements and each slab's far face, which DFT holds as they are. r²SCAN+rVV10 in our DFT code (PAW, 480 eV, dipole correction) relaxed up to 6 Å on each side of the interface, and the same atoms of each slab alone, for up to three pairs of endings. The values are those of the pair with the highest work of separation less the cost of its two cuts, which is the potential's less what the bare slabs gain in DFT. Band edges are those of the unstrained bulk crystals in HSE06, plus any spin–orbit shift from r²SCAN in VASP, lined up by the atoms' potentials in each slab's middle, and followed to the interface along any field there.", "check_against_measurements": {"summary": "The barriers were compared with published measurements on 249 pairs, whatever face was measured and with a pair's two barriers related by its measured gap, and were 0.45 eV off for electrons and 0.53 for holes (root mean square), with the largest misses on wide gaps. Their differences between two substrates under one metal beat predicting none, though for electrons only narrowly without the gaps of over 5 eV, but those between two metals on one substrate didn't: they were 0.44 eV off against 0.38, though 70% of those measured at 0.2 eV or more had the right sign. The works were compared with those of 62 pairs, mostly from liquid drops on ceramics or glass and then raised by 28% (the median by which the solid metals' calculated surface energies exceed their liquids' measured surface tensions), and were 0.76 J/m² too high on average, most of all on nitrides, SiC and diamond, and their differences were worse than predicting none (1.04 against 0.54 J/m²). The dipole is unchecked. Where two metals' barriers were calculated to differ by 0.65 eV or more, the measured difference was typically a third of that, so a ranking of metals is the calculation's, and may not hold in real contacts. The 25 electron barriers that were calculated at 0.6 eV or less, with 1.5 eV or more for holes, were 0.5 eV too low on average. About a fifth of the library was added after this comparison: most of its magnets, ordered alloys and semimetals, every crystal of over 24 atoms, and those with Pr, Nd or a noble gas. Eleven electron barriers with those metals, seven of them Cr's, were then 0.77 eV off, or 0.43 without Cr on BN, which was 2.2 eV too low. Three more were stopped unfinished.", "properties": {"electron barrier": {"bar": "missed, with an error in a change of substrate of 0.63 eV, against a bar of 0.40 and 1.31 for predicting no change", "least_change_taken_as_resolved": "0.65 eV"}, "hole barrier": {"bar": "missed, with an error in a change of substrate of 0.80 eV, against a bar of 0.40 and 1.71 for predicting no change", "least_change_taken_as_resolved": "0.8 eV"}}, "failed": {"a barrier's change between two metals on one substrate": "an error of 0.44 eV, against a bar of 0.40 and 0.38 for predicting no change", "work of separation": "an error in a change of 1.04 J/m², against a bar of 0.45 and 0.54 for predicting no change"}}, "known_limit": "Against measurements of liquid metals on crystals with a gap, this method's works of separation did worse than predicting no change. They are those of ideal, clean faces, and can be many times the measured ones, above all on diamond, SiC and nitrides. Our DFT code often warns that a k-mesh, which is shifted off Γ, lacks the crystal's symmetry. For 107 bulk crystals with that warning, the HSE06 gaps were within 0.1 eV of VASP's. Its effect on the slabs is untested.", "warnings": ["Nothing tests how far the two crystals would react in time, or whether this interface could be grown. Other faces, endings or oxygen contents can give very different values."], "caution": "Some of these results are doubtful; see the notes after them.", "substrate": {"formula": "Ba3V2O8", "space_group": "R-3m", "lattice_lengths_A": [5.751, 5.751, 21.286], "face": "(01-12)", "cells_in_the_ending": 1, "outer_planes_before_relaxing": "BaO, O at 0.5 Å, V at 1.2 Å, BaO₄ at 2.1 Å", "on_the_relaxed_bare_face": "each element's outermost atom lies at a depth of 0.0 Å for O, 0.5 Å for Ba and 1.3 Å for V", "hse06_gap_eV": 5.34, "r2scan_rvv10_gap_without_spin_orbit_coupling_eV": 4.16, "spin_orbit_coupling_included": true, "bare_ionisation_energy_eV": 6.83, "bare_electron_affinity_eV": 1.49}, "film": {"formula": "TaN", "space_group": "Fm-3m", "lattice_lengths_A": [4.389, 4.389, 4.389], "face": "(100)", "cells_in_the_ending": 1, "outer_planes_before_relaxing": "TaN, TaN at 2.2 Å", "on_the_relaxed_bare_face": "each element's outermost atom lies at a depth of 0.0 Å for N and 0.4 Å for Ta", "note": "The lattice lengths are the unstrained crystal's, and the bare levels the strained film's.", "bare_work_function_eV": 2.99}, "fit": "9 cells of TaN(100) on 2 of Ba₃V₂O₈(01-12), with [02-1] along [20-2-1], in 90.1 Å² and 212 atoms; the film is strained by +5.0% and −1.0% in the plane and −0.5% along its normal", "values": {"electron_barrier_eV": 0.55, "hole_barrier_eV": 4.79, "work_of_separation_J_per_m2": 1.04, "shortest_distance_across_A": 2.12, "interface_dipole_eV": 0.94}, "standard_errors": {"electron_barrier_eV": 0.2, "hole_barrier_eV": 0.2, "interface_dipole_eV": 0.2}, "definitions": {"electron_barrier_eV": "The substrate's conduction edge less the Fermi level.", "hole_barrier_eV": "The Fermi level less the substrate's valence edge.", "work_of_separation_J_per_m2": "The energy to part the interface into two relaxed slabs, with the film still strained.", "shortest_distance_across_A": "The shortest distance between an atom of the substrate and one of the film.", "interface_dipole_eV": "How far joining raises the film's levels against the substrate's, from where a common vacuum level puts them.", "standard_errors": "Rough allowances for tied endings, a field in a slab, charge in r²SCAN's bands or a semimetal's gap on the k-mesh. They aren't statistical, and leave out the method's own error."}, "search": ["the learned potential PET-MAD, with D3's dispersion, relaxed 32 placings, and has a work of separation of 1.23 J/m² for this one", "Ba₃V₂O₈ ends, before relaxing and in one cell of its face, in BaO, O at 0.5 Å, V at 1.2 Å, BaO₄ at 2.1 Å", "TaN ends, before relaxing and in one cell of its face, in TaN, TaN at 2.2 Å"], "other_endings": [], "bonding": "shortest distance across 2.12 Å (Ta–O, the film's atom first); contacts within 1.17 times their covalent radii and 0.7 Å of both atoms' shortest: Ta–O 4.4 per nm² at 2.12–2.17 Å, N–Ba 3.3 per nm² at 2.67–2.97 Å, Ta–Ba 2.2 per nm² at 3.32–3.33 Å, Ta–V 1.1 per nm² at 3.76 Å", "structure": {"cell_A": [[5.751, 7.834, 0.0], [-5.751, 7.834, 0.0], [0.0, 0.0, 44.8]], "symbols": "O Ba O V O O Ba O O V O Ba O O Ba O V O O Ba O O V O Ba O O Ba O V O O Ba O O V O Ba O O Ba O V O O Ba O O V O Ba O O Ba O V O O Ba O O V O Ba O O Ba O V O O Ba O O V O Ba O O Ba O V O O Ba O O V O Ba O O Ba O V O O Ba O O V O Ba O Ta N Ta N Ta N Ta N Ta N Ta N Ta N Ta N Ta N Ta N Ta N Ta N Ta N Ta N Ta N Ta N Ta N Ta N Ta N Ta N Ta N Ta N Ta N Ta N Ta N Ta N Ta N Ta N Ta N Ta N Ta N Ta N Ta N Ta N Ta N Ta N Ta N Ta N Ta N Ta N Ta N Ta N Ta N Ta N Ta N Ta N Ta N Ta N Ta N Ta N Ta N Ta N Ta N Ta N", "substrate_atoms": 104, "positions_from_the_learned_potential_A": [[-0.01, 6.18, 6.88], [2.87, 5.49, 7.45], [-0.03, 1.03, 7.69], [-0.01, 7.28, 8.17], [1.46, 3.85, 8.98], [-1.46, 11.69, 8.99], [-2.87, 9.37, 9.21], [4.3, 7.01, 9.14], [1.45, 7.02, 9.12], [0.0, 3.64, 9.86], [0.0, 9.95, 10.62], [2.88, 5.39, 10.97], [-0.0, 4.82, 11.11], [-2.88, 8.11, 11.54], [0.0, 7.56, 11.7], [-2.87, 10.85, 12.03], [-2.88, 9.32, 12.76], [4.27, 5.93, 13.45], [1.48, 5.93, 13.45], [-0.0, 3.61, 13.6], [-4.27, 9.13, 13.74], [-1.48, 9.13, 13.74], [2.88, 5.74, 14.43], [2.88, 4.2, 15.16], [-0.0, 15.33, 15.45], [2.88, 6.95, 15.65], [0.0, 2.38, 16.06], [-2.88, 9.67, 16.26], [0.0, 5.14, 16.55], [0.0, 3.59, 17.27], [-4.35, 8.04, 17.97], [-1.4, 8.04, 17.97], [2.88, 5.72, 18.11], [-1.4, 11.24, 18.25], [1.4, 3.41, 18.25], [-0.0, 0.02, 18.94], [0.0, 14.15, 19.69], [-2.88, 9.56, 19.95], [0.03, 1.21, 20.2], [2.86, 4.45, 20.58], [-0.02, 3.92, 20.64], [2.91, 7.21, 21.18], [2.88, 5.63, 21.83], [-1.5, 9.89, 22.71], [1.49, 2.1, 22.99], [-0.05, 15.54, 22.53], [1.41, 5.43, 22.72], [-1.41, 13.24, 22.68], [-2.78, 9.82, 23.85], [-2.72, 8.33, 24.79], [0.11, 11.61, 24.13], [-2.55, 11.26, 24.86], [-0.01, 14.02, 6.88], [-2.88, 5.49, 7.45], [-0.03, 8.87, 7.69], [-0.01, 15.11, 8.17], [1.46, 11.68, 8.98], [-1.46, 3.85, 8.99], [2.88, 9.37, 9.21], [-1.45, 7.01, 9.14], [-4.3, 7.02, 9.12], [0.0, 11.47, 9.86], [0.0, 2.11, 10.62], [-2.87, 5.39, 10.97], [-0.0, 12.66, 11.11], [2.87, 8.11, 11.54], [0.0, 15.39, 11.7], [2.88, 10.85, 12.03], [2.88, 9.32, 12.76], [-1.48, 5.93, 13.45], [-4.27, 5.93, 13.45], [-0.0, 11.45, 13.6], [1.48, 9.13, 13.74], [4.27, 9.13, 13.74], [-2.88, 5.74, 14.43], [-2.88, 4.2, 15.16], [-0.0, 7.49, 15.45], [-2.88, 6.95, 15.65], [-0.0, 10.21, 16.06], [2.88, 9.67, 16.26], [0.0, 12.97, 16.55], [0.0, 11.43, 17.27], [1.4, 8.04, 17.97], [4.35, 8.04, 17.97], [-2.88, 5.72, 18.11], [-1.4, 3.41, 18.25], [1.4, 11.24, 18.25], [0.0, 7.85, 18.94], [-0.01, 6.34, 19.73], [2.87, 9.56, 19.95], [0.01, 9.07, 20.17], [-2.94, 4.46, 20.56], [-0.05, 11.8, 20.61], [-2.82, 7.22, 21.18], [-2.91, 5.63, 21.81], [-1.61, 2.3, 22.5], [1.54, 9.44, 23.12], [-0.13, 7.6, 22.39], [1.38, 13.3, 22.68], [-1.47, 5.38, 22.71], [3.07, 9.76, 23.78], [4.0, 8.6, 24.74], [-0.02, 3.87, 24.19], [2.78, 11.12, 24.82], [-5.2, 8.28, 37.6], [4.08, 8.7, 37.92], [4.28, 8.57, 35.67], [-4.98, 8.12, 35.51], [-5.19, 8.28, 33.35], [4.05, 8.73, 33.44], [4.32, 8.41, 31.28], [-4.9, 8.11, 31.15], [-5.08, 8.12, 28.92], [4.15, 8.61, 29.05], [4.23, 8.4, 26.79], [-5.07, 8.2, 26.62], [-2.64, 10.02, 37.6], [0.89, 2.61, 37.92], [1.09, 2.47, 35.67], [-2.42, 9.86, 35.51], [-2.64, 10.02, 33.35], [0.85, 2.63, 33.44], [1.19, 2.43, 31.28], [-2.31, 9.71, 31.27], [-2.64, 9.96, 29.14], [0.84, 2.52, 29.15], [1.12, 2.4, 27.1], [-2.44, 9.82, 27.06], [-0.09, 11.76, 37.6], [-2.31, 12.19, 37.92], [-2.11, 12.05, 35.67], [0.14, 11.6, 35.51], [-0.08, 11.76, 33.35], [-2.34, 12.21, 33.44], [-2.25, 11.96, 31.23], [0.07, 11.6, 31.19], [0.19, 11.52, 28.95], [-1.95, 12.03, 29.02], [-2.34, 11.95, 26.85], [0.1, 11.57, 26.85], [-3.28, 5.67, 37.6], [0.25, 13.93, 37.92], [0.45, 13.79, 35.67], [-3.06, 5.51, 35.51], [-3.27, 5.67, 33.35], [0.21, 13.95, 33.44], [0.52, 13.79, 31.32], [-3.12, 5.39, 31.16], [-3.0, 5.58, 28.94], [0.48, 13.72, 29.12], [0.41, 13.91, 27.02], [-3.15, 5.58, 26.66], [-0.73, 7.41, 37.6], [-2.94, 7.83, 37.92], [-2.75, 7.7, 35.67], [-0.5, 7.25, 35.51], [-0.72, 7.41, 33.35], [-2.98, 7.86, 33.44], [-2.68, 7.55, 31.27], [-0.39, 7.15, 31.21], [-0.69, 7.27, 29.03], [-2.88, 7.78, 29.05], [-2.95, 7.75, 26.78], [-0.49, 7.27, 26.77], [1.83, 9.15, 37.6], [-0.39, 9.58, 37.92], [-0.19, 9.44, 35.67], [2.05, 8.99, 35.51], [1.84, 9.15, 33.35], [-0.43, 9.6, 33.44], [-0.08, 9.37, 31.29], [2.15, 8.86, 31.21], [1.91, 9.12, 29.03], [-0.43, 9.46, 29.14], [-0.01, 9.26, 27.08], [2.08, 8.97, 26.82], [-1.36, 3.05, 37.6], [2.17, 11.32, 37.92], [2.37, 11.18, 35.67], [-1.14, 2.9, 35.51], [-1.36, 3.06, 33.35], [2.13, 11.34, 33.44], [2.4, 11.05, 31.26], [-1.08, 2.76, 31.22], [-1.35, 2.95, 29.03], [2.28, 11.29, 29.09], [2.53, 11.26, 26.88], [-1.11, 2.86, 26.9], [1.19, 4.79, 37.6], [-1.03, 5.22, 37.92], [-0.83, 5.09, 35.67], [1.41, 4.64, 35.51], [1.2, 4.8, 33.35], [-1.06, 5.24, 33.44], [-0.95, 5.0, 31.29], [1.26, 4.62, 31.19], [1.54, 4.64, 29.01], [-0.69, 5.03, 29.15], [-0.94, 5.25, 27.09], [1.24, 4.65, 26.77], [3.75, 6.54, 37.6], [1.53, 6.96, 37.92], [1.73, 6.83, 35.67], [3.97, 6.38, 35.51], [3.75, 6.54, 33.35], [1.49, 6.99, 33.44], [1.86, 6.73, 31.29], [4.08, 6.23, 31.15], [3.9, 6.39, 28.93], [1.64, 6.9, 29.13], [1.86, 6.73, 27.06], [3.97, 6.22, 26.62]], "relaxed_positions_A": [[-0.01, 6.18, 6.88], [2.87, 5.49, 7.45], [-0.03, 1.03, 7.69], [-0.01, 7.28, 8.17], [1.46, 3.85, 8.98], [-1.46, 11.69, 8.99], [-2.87, 9.37, 9.21], [4.3, 7.01, 9.14], [1.45, 7.02, 9.12], [0.0, 3.64, 9.86], [0.0, 9.95, 10.62], [2.88, 5.39, 10.97], [0.0, 4.82, 11.11], [-2.88, 8.11, 11.54], [0.0, 7.56, 11.7], [-2.87, 10.85, 12.03], [-2.88, 9.32, 12.76], [4.27, 5.93, 13.45], [1.48, 5.93, 13.45], [0.0, 3.61, 13.6], [-4.27, 9.13, 13.74], [-1.48, 9.13, 13.74], [2.88, 5.74, 14.43], [2.88, 4.2, 15.16], [0.0, 15.33, 15.45], [2.88, 6.95, 15.65], [0.0, 2.38, 16.06], [-2.88, 9.67, 16.26], [0.0, 5.14, 16.55], [0.0, 3.59, 17.27], [-4.35, 8.04, 17.97], [-1.4, 8.04, 17.97], [2.88, 5.72, 18.11], [-1.4, 11.24, 18.25], [1.4, 3.41, 18.25], [0.0, 0.02, 18.94], [0.02, 14.13, 19.61], [-2.89, 9.58, 20.05], [0.03, 1.2, 20.2], [2.87, 4.44, 20.56], [0.0, 3.94, 20.69], [2.96, 7.18, 21.0], [2.9, 5.67, 21.77], [-1.48, 9.99, 22.58], [1.51, 2.18, 22.74], [-0.01, 15.61, 22.62], [1.43, 5.54, 22.66], [-1.41, 13.3, 22.64], [-2.8, 9.89, 23.71], [-2.77, 8.39, 24.61], [0.1, 11.63, 24.1], [-2.68, 11.3, 24.73], [-0.01, 14.02, 6.88], [-2.88, 5.49, 7.45], [-0.03, 8.87, 7.69], [-0.01, 15.11, 8.17], [1.46, 11.68, 8.98], [-1.46, 3.85, 8.99], [2.88, 9.37, 9.21], [-1.45, 7.01, 9.14], [-4.3, 7.02, 9.12], [0.0, 11.47, 9.86], [0.0, 2.11, 10.62], [-2.87, 5.39, 10.97], [0.0, 12.66, 11.11], [2.87, 8.11, 11.54], [0.0, 15.39, 11.7], [2.88, 10.85, 12.03], [2.88, 9.32, 12.76], [-1.48, 5.93, 13.45], [-4.27, 5.93, 13.45], [0.0, 11.45, 13.6], [1.48, 9.13, 13.74], [4.27, 9.13, 13.74], [-2.88, 5.74, 14.43], [-2.88, 4.2, 15.16], [0.0, 7.49, 15.45], [-2.88, 6.95, 15.65], [0.0, 10.21, 16.06], [2.88, 9.67, 16.26], [0.0, 12.97, 16.55], [0.0, 11.43, 17.27], [1.4, 8.04, 17.97], [4.35, 8.04, 17.97], [-2.88, 5.72, 18.11], [-1.4, 3.41, 18.25], [1.4, 11.24, 18.25], [0.0, 7.85, 18.94], [-0.01, 6.32, 19.68], [2.86, 9.58, 20.05], [0.0, 9.06, 20.17], [-2.93, 4.47, 20.54], [-0.04, 11.8, 20.66], [-2.8, 7.22, 21.12], [-2.9, 5.65, 21.79], [-1.52, 2.38, 22.42], [1.6, 9.55, 22.81], [-0.16, 7.68, 22.48], [1.39, 13.33, 22.65], [-1.47, 5.41, 22.69], [3.09, 9.82, 23.65], [3.98, 8.59, 24.55], [0.05, 3.92, 24.16], [2.73, 11.15, 24.7], [-5.34, 8.35, 37.48], [3.95, 8.78, 37.8], [4.14, 8.64, 35.55], [-5.11, 8.19, 35.39], [-5.33, 8.35, 33.23], [3.91, 8.8, 33.33], [4.32, 8.53, 31.22], [-4.97, 8.12, 30.98], [-5.06, 8.15, 28.75], [4.17, 8.63, 28.92], [4.26, 8.44, 26.67], [-5.09, 8.26, 26.41], [-2.78, 10.09, 37.48], [0.75, 2.68, 37.8], [0.95, 2.55, 35.55], [-2.56, 9.94, 35.39], [-2.77, 10.09, 33.23], [0.71, 2.71, 33.33], [1.05, 2.48, 31.19], [-2.45, 9.84, 31.13], [-2.67, 10.03, 29.02], [0.8, 2.49, 29.01], [1.13, 2.49, 26.97], [-2.39, 9.88, 26.94], [-0.22, 11.83, 37.48], [-2.44, 12.26, 37.8], [-2.25, 12.12, 35.55], [-0.0, 11.68, 35.39], [-0.22, 11.83, 33.23], [-2.48, 12.28, 33.33], [-2.11, 12.04, 31.2], [0.09, 11.64, 31.06], [0.14, 11.53, 28.84], [-1.98, 12.09, 28.93], [-2.37, 12.02, 26.75], [0.12, 11.61, 26.77], [-3.42, 5.74, 37.48], [0.11, 14.0, 37.8], [0.31, 13.86, 35.55], [-3.2, 5.58, 35.39], [-3.41, 5.74, 33.23], [0.08, 14.02, 33.33], [0.49, 13.81, 31.22], [-3.07, 5.45, 31.04], [-2.99, 5.67, 28.88], [0.47, 13.75, 28.93], [0.48, 13.96, 26.86], [-3.18, 5.58, 26.61], [-0.86, 7.48, 37.48], [-3.08, 7.91, 37.8], [-2.88, 7.77, 35.55], [-0.64, 7.32, 35.39], [-0.86, 7.48, 33.23], [-3.12, 7.93, 33.33], [-2.75, 7.64, 31.2], [-0.5, 7.26, 31.05], [-0.73, 7.24, 28.91], [-2.86, 7.85, 28.95], [-2.98, 7.87, 26.7], [-0.58, 7.33, 26.67], [1.69, 9.22, 37.48], [-0.53, 9.65, 37.8], [-0.33, 9.51, 35.55], [1.91, 9.06, 35.39], [1.7, 9.22, 33.23], [-0.56, 9.67, 33.33], [-0.15, 9.44, 31.23], [2.05, 8.95, 31.02], [1.91, 9.11, 28.82], [-0.43, 9.47, 29.03], [0.02, 9.33, 26.96], [2.1, 8.87, 26.57], [-1.5, 3.13, 37.48], [2.03, 11.39, 37.8], [2.23, 11.25, 35.55], [-1.28, 2.97, 35.39], [-1.5, 3.13, 33.23], [1.99, 11.41, 33.33], [2.33, 11.11, 31.24], [-1.21, 2.89, 31.04], [-1.43, 2.94, 28.81], [2.24, 11.34, 29.03], [2.43, 11.07, 26.79], [-1.09, 2.91, 26.71], [1.05, 4.87, 37.48], [-1.17, 5.3, 37.8], [-0.97, 5.16, 35.55], [1.28, 4.71, 35.39], [1.06, 4.87, 33.23], [-1.2, 5.32, 33.33], [-0.82, 5.07, 31.22], [1.39, 4.65, 31.05], [1.5, 4.58, 28.86], [-0.72, 4.99, 29.0], [-1.1, 5.32, 26.95], [1.18, 4.7, 26.66], [3.61, 6.61, 37.48], [1.39, 7.04, 37.8], [1.59, 6.9, 35.55], [3.83, 6.45, 35.39], [3.62, 6.61, 33.23], [1.35, 7.06, 33.33], [1.77, 6.79, 31.22], [3.97, 6.38, 30.98], [3.92, 6.46, 28.75], [1.67, 6.84, 28.93], [1.96, 6.72, 26.87], [4.07, 6.23, 26.43]], "largest_force_eV_per_A": 0.075}, "notes_on_the_results": {"warnings": ["The Fermi level has reached r²SCAN's own conduction band, whose carriers hold it back, so the barriers are less sure. The edges are read just behind the relaxed atoms."]}, "run_times": ["structure search with the learned potential PET-MAD and D3 (212 atoms): 541 s on 16 vCPUs (AMD EPYC).", "r²SCAN+rVV10 potentials and edges of a bulk crystal in our DFT code (13 atoms): 6 s on 16 vCPUs (AMD EPYC).", "HSE06 band edges of a bulk crystal in our DFT code (13 atoms): 21 s on 16 vCPUs (AMD EPYC).", "r²SCAN+rVV10 relaxation of a slab in our DFT code, 4 runs (104 to 212 atoms): 187 to 2,675 s each on 16 vCPUs (AMD EPYC, Intel Xeon).", "r²SCAN+rVV10 single point of a slab in our DFT code (212 atoms): 592 s on 60 vCPUs (Intel Xeon).", "r²SCAN+rVV10 single point of a slab in our DFT code, 2 runs (104 to 108 atoms): 140 to 379 s each on 16 vCPUs (Intel Xeon)."]}